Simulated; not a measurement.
{"film": "amorphous In–Zn oxide (In:Zn = 1:3)", "defect": "two H in an oxygen vacancy", "series": "Pairs of H in oxygen vacancies in amorphous In–Zn oxide (In:Zn = 1:3), from site to site", "method": "Plane-wave PAW DFT in our DFT code, at the one k-point (¼, ¼, ¼) and at the film's own fixed lattice. r²SCAN found the structures, with the middle of a smooth cutoff at 330 eV in the searches and then at 540 eV. HSE06, DD-PBE0 and HISS are single points at those structures, at 510 eV. DD-PBE0 has 1/ε∞ = 0.252 of exact exchange, by the film's calculated ε∞, and HISS is a double range-separated hybrid. An even number of electrons was relaxed without spin, and then tested for a lower magnetic state in r²SCAN, but in the hybrids only at saddles with a narrow gap. \"HSE06, relaxed\" is no single point, but has each structure converged again in HSE06. At each charge DFT relaxed starting structures about the site, and for a full shell that stayed there a learned potential proposed more. The lowest form at the site was taken, which needn't be the lowest in the cell. Where hops were searched, it then settled, step by step, into any lower minimum that it reaches with its electrons kept, either over less than 0.2 eV or, if that minimum is no hop away, by a way no higher than its lowest hop. Values are for the settled form unless they say otherwise. At charge 0 only forms with both H on metals were searched, and others may lie lower. At +2, which was searched less widely, the pair is H₂, or one H on metal with a hydroxyl near it. A hop moves an O or H by over 1.5 Å to another site, or changes what an H is bonded to. It keeps any trapped electrons at every minimum and saddle on its way, and in r²SCAN has a barrier back of at least 0.15 eV. Its barrier is r²SCAN's highest saddle over the start, with no zero-point energy or correction for images. Where it has several, those within 0.1 eV of that one were tested too, and some lower ones, as where its prefactor is large. Its rate adds the waiting time over any of them that lengthens the wait by a quarter or more in some method. An untested one may still be the slowest. A rate is along that one way, and counts no time in any minimum but the start. A hop's end may fall further. A single hop may be undone, so these aren't the activation energies of diffusion. Climbing-image nudged elastic bands (NEBs) ran towards the likeliest neighbouring minima. A saddle was sought at each hump, and any that converged was relaxed down both sides, until saddles, or NEBs with no hump, joined the two ends, or a few rounds had run. The lowest hops found are given, with each sort of end in turn. Rates are from harmonic transition-state theory with quantum modes and no thermal expansion, times Skodje and Truhlar's tunnelling factor for a parabolic barrier. A prefactor is one saddle's rate divided by exp(−barrier/kT), so it includes the zero-point energy, which the barrier leaves out. Every method's rate has r²SCAN's prefactor, in which any other mode within 15 cm⁻¹ of zero counts as 15. The modes are the whole cell's, at the lower cutoff. Structures and charges are r²SCAN's. In, Ga and Zn count as bonded to O within 2.65, 2.35 and 2.5 Å, and to H within 2.45, 2.2 and 2.25. A bond to O is broken or made if it passes that by 0.15 Å on both sides. Coordinates are in Å from the O, the vacant site, the H or the middle of two H.", "film's_making": "The film is modelled by 7 cubic, periodic and stoichiometric cells of 153 atoms, with no surface and no hydrogen of their own. A learned potential cooled each from a melt, at 30 K/ps from 1,900 to 700 K, at no pressure. Most compositions were cooled more slowly, but those like this one then tend to crystallise. 3 more of this film's cells were dropped for beginning to crystallise. r²SCAN relaxed the cells to zero pressure, though a cube keeps a shear stress of about 1 GPa, and aged them: it put a vacancy (neutral, and +2) or a proton at each O, or a hydride beside each metal atom, relaxed, undid that and relaxed again, and kept any form that was over 0.04 eV lower with no O–O or metal–metal bond. A wider search can still find lower ones. A sputtered or ALD film isn't made so, and its structure may differ.", "known_errors": "At 34 sites r²SCAN's search was repeated with twice the effort and another seed. Of their 50 lowest barriers, 37 stayed within 0.05 eV. The rest moved by a median of 24%, and three several-fold, mostly as the defect began in another form. At the full cutoff and with opposite finite differences, 12 hops' r²SCAN prefactors moved by 0.08 of a decade (root mean square; 20%), but the harmonic approximation itself wasn't tested. Converged again in cells eight times as large, in r²SCAN at the lower cutoff, 61 barriers moved by 0.10 eV (root mean square; 12% of their mean), and most where the defect rearranges the film widely. Nine more had saddles whose filled level lay over r²SCAN's conduction edge or within 0.3 eV of it, and at least four of those ionised. Even with their electrons kept at the defect, the nine fell by 25% on average (17% in HSE06 at those structures), and two by over 75%. At the same structures, 31 r²SCAN barriers differed in VASP by 0.05 eV (root mean square; 6%). Against the RPA at the same structures, 36 barriers of defects with H were on average 12% lower in r²SCAN, and 7 to 8% in HSE06 and DD-PBE0, while HISS's scattered by 12%. For 24 of bare vacancies, the root mean square difference was 5% in HSE06 and DD-PBE0, 10% in r²SCAN and 14% in HISS.", "lab_check": "We found no measured barrier or rate that is known to be this defect's, so these values are unchecked. Models of films' anneals and transistors' drift that were built on like calculations have missed their tests against measurements.", "cell": {"atoms": "In18 Zn54 O81", "side_Å": 12.27, "film's_density_g/cm³": 6.03}, "site": "cell 2, site 141 (InZn3), an O that was chosen at random, apart from its cell's others", "charges": [{"charge": "0", "start": {"vacant_O_site_in_the_perfect_film": {"its_metals_(and_how_many_O_each_has)": "Zn at 1.95 Å (4 O), Zn at 1.98 Å (4 O), Zn at 2.01 Å (4 O), In at 2.22 Å (6 O)", "Bader_charge_e": -1.27, "electron's_potential_energy_over_the_mean_at_O_eV": -0.54}, "hydrogen_is": "two H on metals", "hydrogen": [{"nearest_O_Å": 2.77, "its_metals": "Zn at 1.58 Å (3 O), In at 1.99 Å (5 O), Zn at 2.23 Å (3 O)", "other_H_Å": 2.15, "Bader_charge_e": -0.44}, {"nearest_O_Å": 2.739, "its_metals": "Zn at 1.64 Å (3 O), Zn at 1.70 Å (3 O)", "other_H_Å": 2.15, "Bader_charge_e": -0.44}]}, "search": "31 relaxations at neighbouring places, 18 NEBs and 24 saddles", "ionising": "It can give electrons to the conduction band, as it becomes one H on metal and a hydroxyl. In r²SCAN the lowest such way found has its top 1.23 eV over the start. That is only an upper bound, and has no rate, since the band lies well over its true edge at this k-point. That way is lower than any hop that was found at this charge, so in r²SCAN it would probably ionise first.", "hops": [{"hop": "from two H on metals to H₂", "saddles_on_the_way": 1, "H_moves_Å": [2.16, 0.75], "film's_change": {"furthest_move": "Zn by 0.52 Å", "move_over_0.5_Å": "1 Zn"}, "saddle": {"its_unstable_mode_moves_most": "H", "hydrogen": [{"nearest_O_Å": 2.763, "its_metals": "Zn at 1.89 Å (3 O), Zn at 2.06 Å (3 O)", "other_H_Å": 1.006, "Bader_charge_e": -0.1}, {"nearest_O_Å": 2.688, "its_metals": "Zn at 1.65 Å (3 O), Zn at 2.23 Å (3 O)", "other_H_Å": 1.006, "Bader_charge_e": -0.3}], "atoms_within_3.5_Å_of_the_moving_H_xyz": "H 0.00 0.00 0.00; H -0.13 -0.99 0.12; Zn -1.83 0.43 -0.20; Zn 0.27 2.02 0.29; Zn 0.84 -1.68 1.26; In 1.53 0.43 -1.90; O -2.14 0.13 1.75; O 2.82 -0.34 -0.44; O 0.41 -1.30 -2.71; Zn 2.79 0.57 1.27; O -2.86 -1.07 -1.06; O 1.99 -0.76 2.49; Zn 0.71 -2.83 -1.58; O 2.12 2.38 1.15; O -2.58 1.78 -1.32; O 1.42 -3.19 0.19", "imaginary_wavenumber_cm⁻¹": 824}, "end": {"hydrogen_is": "H₂", "hydrogen": [{"nearest_O_Å": 2.724, "its_metals": "Zn at 2.00 Å (3 O), Zn at 2.04 Å (3 O)", "other_H_Å": 0.763, "Bader_charge_e": -0.12}, {"nearest_O_Å": 2.094, "its_metals": "Zn at 2.20 Å (3 O)", "other_H_Å": 0.763, "Bader_charge_e": 0.05}], "trapped_electrons": {"of_the_highest_filled_level": "Zn with 3 O has 19% (and gains 0.58 e), Zn with 3 O has 10% (and gains 0.26 e), In with 5 O has 8% (and gains 0.29 e)", "closest_of_those_metals": "Zn–Zn at 2.58 Å, against 2.92 in the perfect film"}}, "end_over_the_start_eV": {"r²SCAN": 0.99, "HSE06": 1.04, "DD-PBE0": 1.05, "HISS": 1.24, "HSE06, relaxed": 1.03}, "barrier_eV": {"r²SCAN": 1.37, "HSE06": 1.46, "DD-PBE0": 1.48, "HISS": 1.68, "HSE06, relaxed": 1.46}, "barrier's_range_across_methods": {"eV": 0.31, "percent_of_their_mean": 21}, "zero-point_change_eV": -0.1, "rates": {"100 °C": {"prefactor_THz": 590.0, "log10_of_the_rate_per_second": {"HSE06": -5.0, "DD-PBE0": -5.3, "HISS": -7.9, "HSE06, relaxed": -5.0}, "range_in_decades": 2.8, "H's_rate_over_D's": 2.7}, "250 °C": {"prefactor_THz": 280.0, "log10_of_the_rate_per_second": {"HSE06": 0.3, "DD-PBE0": 0.1, "HISS": -1.7, "HSE06, relaxed": 0.3}, "range_in_decades": 2.0, "H's_rate_over_D's": 2.0}, "400 °C": {"prefactor_THz": 200.0, "log10_of_the_rate_per_second": {"HSE06": 3.3, "DD-PBE0": 3.2, "HISS": 1.8, "HSE06, relaxed": 3.3}, "range_in_decades": 1.6, "H's_rate_over_D's": 1.7}}, "notes": ["At the saddle, in r²SCAN, the highest filled level lies over the conduction edge or within 0.3 eV of it, so in a larger cell the band may take its electrons.", "At the end, in r²SCAN, the highest filled level lies over the conduction edge or within 0.3 eV of it, so in a larger cell the band may take its electrons."]}, {"hop": "from two H on metals to one H on metal and a hydroxyl", "saddles_on_the_way": 1, "H_moves_Å": [2.92, 0.1], "film's_change": {"furthest_move": "O by 0.58 Å", "move_over_0.5_Å": "1 O"}, "saddle": {"its_unstable_mode_moves_most": "H", "hydrogen": [{"nearest_O_Å": 1.379, "next_O_Å": 2.4, "between_those_O_Å": 2.99, "nearest_O's_metals": "Zn at 1.99 Å (4 O), In at 2.12 Å (5 O), In at 2.17 Å (5 O)", "its_metals": "Zn at 1.74 Å (3 O), In at 1.93 Å (4 O)", "other_H_Å": 3.325, "Bader_charge_e": -0.02}, {"nearest_O_Å": 2.757, "its_metals": "Zn at 1.68 Å (3 O), Zn at 1.68 Å (3 O)", "other_H_Å": 3.325, "Bader_charge_e": -0.47}], "atoms_within_3.5_Å_of_the_moving_H_xyz": "H 0.00 0.00 0.00; O 0.97 0.66 -0.73; Zn -1.24 0.32 1.17; In -0.41 -1.60 -1.00; O 1.09 -2.10 0.43; O 0.59 0.70 2.24; Zn 1.30 1.88 0.81; In -0.67 1.79 -1.60; O -1.76 1.97 0.16; Zn 1.00 -1.22 2.14; O -1.38 -0.09 -2.29; O 1.15 -1.43 -2.52; In 2.54 0.12 -2.05; H -2.11 -2.41 0.88; O 0.63 3.24 -0.63", "imaginary_wavenumber_cm⁻¹": 1308}, "end": {"hydrogen_is": "one H on metal and a hydroxyl", "hydrogen": [{"nearest_O_Å": 1.024, "next_O_Å": 1.52, "between_those_O_Å": 2.54, "nearest_O's_metals": "Zn at 2.02 Å (4 O), In at 2.14 Å (5 O), In at 2.29 Å (5 O)", "other_H_Å": 4.586, "Bader_charge_e": 0.61}, {"nearest_O_Å": 2.676, "its_metals": "Zn at 1.63 Å (3 O), Zn at 1.67 Å (3 O)", "other_H_Å": 4.586, "Bader_charge_e": -0.45}], "trapped_electrons": {"of_the_highest_filled_level": "Zn with 3 O has 17% (and gains 0.48 e), In with 4 O has 15% (and gains 0.62 e)", "closest_of_those_metals": "Zn–In at 2.74 Å, against 3.21 in the perfect film"}}, "end_over_the_start_eV": {"r²SCAN": 0.3, "HSE06": 0.21, "DD-PBE0": 0.23, "HISS": 0.41, "HSE06, relaxed": 0.18}, "barrier_eV": {"r²SCAN": 1.57, "HSE06": 1.64, "DD-PBE0": 1.66, "HISS": 1.92, "HSE06, relaxed": 1.65}, "barrier's_range_across_methods": {"eV": 0.35, "percent_of_their_mean": 21}, "zero-point_change_eV": -0.08, "rates": {"100 °C": {"prefactor_THz": 490.0, "log10_of_the_rate_per_second": {"HSE06": -7.5, "DD-PBE0": -7.8, "HISS": -11.2, "HSE06, relaxed": -7.5}, "range_in_decades": 3.7, "H's_rate_over_D's": 4.3}, "250 °C": {"prefactor_THz": 140.0, "log10_of_the_rate_per_second": {"HSE06": -1.7, "DD-PBE0": -1.9, "HISS": -4.3, "HSE06, relaxed": -1.7}, "range_in_decades": 2.6, "H's_rate_over_D's": 2.2}, "400 °C": {"prefactor_THz": 89.0, "log10_of_the_rate_per_second": {"HSE06": 1.7, "DD-PBE0": 1.5, "HISS": -0.4, "HSE06, relaxed": 1.6}, "range_in_decades": 2.1, "H's_rate_over_D's": 1.8}}, "notes": ["At the saddle, in r²SCAN, the highest filled level lies over the conduction edge or within 0.3 eV of it, so in a larger cell the band may take its electrons.", "At the end, in r²SCAN, the highest filled level lies over the conduction edge or within 0.3 eV of it, so in a larger cell the band may take its electrons."]}, {"hop": "from two H on metals to one H on metal and a hydroxyl", "saddles_on_the_way": 1, "H_moves_Å": [3.04, 0.1], "film's_change": {"furthest_move": "O by 0.62 Å", "move_over_0.5_Å": "1 O"}, "saddle": {"its_unstable_mode_moves_most": "H", "hydrogen": [{"nearest_O_Å": 1.266, "next_O_Å": 2.52, "between_those_O_Å": 3.18, "nearest_O's_metals": "Zn at 1.97 Å (4 O), Zn at 2.04 Å (4 O), In at 2.25 Å (5 O)", "other_H_Å": 2.589, "Bader_charge_e": 0.08}, {"nearest_O_Å": 2.754, "its_metals": "Zn at 1.66 Å (3 O), Zn at 1.66 Å (3 O)", "other_H_Å": 2.589, "Bader_charge_e": -0.45}], "atoms_within_3.5_Å_of_the_moving_H_xyz": "H 0.00 0.00 0.00; O 1.00 -0.75 -0.21; Zn -1.11 1.48 0.39; In -0.30 -0.11 -1.94; Zn 1.14 0.07 1.65; O 0.68 1.95 1.44; H -2.18 -1.39 0.06; Zn -1.16 -1.95 1.26; O 1.01 1.84 -1.61; O 0.10 -1.26 2.60; Zn 2.73 -1.67 -0.43; Zn 1.41 3.01 -0.06", "imaginary_wavenumber_cm⁻¹": 1402}, "end": {"hydrogen_is": "one H on metal and a hydroxyl", "hydrogen": [{"nearest_O_Å": 0.994, "next_O_Å": 1.66, "between_those_O_Å": 2.63, "nearest_O's_metals": "Zn at 1.94 Å (4 O), Zn at 2.00 Å (4 O), In at 2.56 Å (5 O)", "other_H_Å": 4.428, "Bader_charge_e": 0.61}, {"nearest_O_Å": 2.656, "its_metals": "Zn at 1.62 Å (3 O), Zn at 1.67 Å (3 O)", "other_H_Å": 4.428, "Bader_charge_e": -0.45}], "trapped_electrons": {"of_the_highest_filled_level": "In with 5 O has 17% (and gains 0.67 e), Zn with 3 O has 16% (and gains 0.44 e)", "closest_of_those_metals": "In–Zn at 2.70 Å, against 3.21 in the perfect film"}}, "end_over_the_start_eV": {"r²SCAN": 0.17, "HSE06": 0.05, "DD-PBE0": 0.06, "HISS": 0.19, "HSE06, relaxed": 0.03}, "barrier_eV": {"r²SCAN": 1.7, "HSE06": 1.76, "DD-PBE0": 1.78, "HISS": 2.08, "HSE06, relaxed": 1.75}, "barrier's_range_across_methods": {"eV": 0.38, "percent_of_their_mean": 21}, "zero-point_change_eV": -0.11, "rates": {"100 °C": {"prefactor_THz": 2400.0, "log10_of_the_rate_per_second": {"HSE06": -8.4, "DD-PBE0": -8.7, "HISS": -12.7, "HSE06, relaxed": -8.3}, "range_in_decades": 4.4, "H's_rate_over_D's": 6.1}, "250 °C": {"prefactor_THz": 450.0, "log10_of_the_rate_per_second": {"HSE06": -2.3, "DD-PBE0": -2.5, "HISS": -5.4, "HSE06, relaxed": -2.2}, "range_in_decades": 3.1, "H's_rate_over_D's": 2.5}, "400 °C": {"prefactor_THz": 260.0, "log10_of_the_rate_per_second": {"HSE06": 1.3, "DD-PBE0": 1.1, "HISS": -1.1, "HSE06, relaxed": 1.3}, "range_in_decades": 2.4, "H's_rate_over_D's": 2.0}}, "notes": ["At the saddle, in r²SCAN, the highest filled level lies over the conduction edge or within 0.3 eV of it, so in a larger cell the band may take its electrons.", "At the end, in r²SCAN, the highest filled level lies over the conduction edge or within 0.3 eV of it, so in a larger cell the band may take its electrons."]}]}], "note_on_the_runs": "A run of rough relaxations has up to four, with the time of all and the steps of the longest.", "run_times": ["rough r²SCAN relaxations of a search, in our DFT code, 8 runs (154 atoms): 349 to 690 s each on 8 vCPUs (AMD EPYC).", "rough r²SCAN bands, with their saddles and descents, in our DFT code, 18 runs (154 atoms): 105 to 1,660 s each on 8 vCPUs (AMD EPYC, Intel Xeon).", "r²SCAN saddle search and single point, in our DFT code, 4 runs (154 atoms): 154 to 307 s each on 8 vCPUs (AMD EPYC).", "single points in HSE06, DD-PBE0, HISS, with the search for lower states, in our DFT code, 6 runs (154 atoms): 33 to 91 s each on one H200.", "HSE06 saddle search and single point, in our DFT code, 3 runs (154 atoms): 21 to 23 s each on one H200.", "r²SCAN relaxation and single point, in our DFT code, 3 runs (154 atoms): 158 to 274 s each on 8 vCPUs (AMD EPYC).", "HSE06 relaxation and single point, in our DFT code, 3 runs (154 atoms): 18 to 30 s each on one H200.", "the whole cell's rough r²SCAN force constants, by finite differences, in our DFT code, 4 runs (154 atoms): 132 to 146 s each on one H200."]}